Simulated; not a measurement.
{"film": "amorphous In–Zn oxide (In:Zn = 1:2)", "defect": "one H in an oxygen vacancy", "series": "Single H atoms in oxygen vacancies in amorphous In–Zn oxide (In:Zn = 1:2), from site to site", "method": "Plane-wave PAW DFT in our DFT code, at the one k-point (¼, ¼, ¼) and at the film's own fixed lattice. r²SCAN found the structures, with the middle of a smooth cutoff at 330 eV in the searches and then at 540 eV. HSE06, DD-PBE0 and HISS are single points at those structures, at 510 eV. DD-PBE0 has 1/ε∞ = 0.249 of exact exchange, by the film's calculated ε∞, and HISS is a double range-separated hybrid. An even number of electrons was relaxed without spin, and then tested for a lower magnetic state in r²SCAN, but in the hybrids only at saddles with a narrow gap. \"HSE06, relaxed\" is no single point, but has each structure converged again in HSE06. At each charge DFT relaxed starting structures about the site, and for a full shell that stayed there a learned potential proposed more. The lowest form at the site was taken, which needn't be the lowest in the cell. Where hops were searched, it then settled, step by step, into any lower minimum that it reaches with its electrons kept, either over less than 0.2 eV or, if that minimum is no hop away, by a way no higher than its lowest hop. Values are for the settled form unless they say otherwise. Only forms with the H on metal were searched, and a hydroxyl beside trapped electrons may lie lower. Further electrons count as the defect's if a metal within 4.2 Å of the H has a good share of them, so their trap may be a new bond beside it. Some starts at −1 moved metals or an O by 1 to 3 Å to make room for one, and how fast such a form arises is unknown. The learned potential followed up only the first round of those starts, and only where that gave a new or lower form. A hop moves an O or H by over 1.5 Å to another site, or changes what an H is bonded to. It keeps any trapped electrons at every minimum and saddle on its way, and in r²SCAN has a barrier back of at least 0.15 eV. Its barrier is r²SCAN's highest saddle over the start, with no zero-point energy or correction for images. Where it has several, those within 0.1 eV of that one were tested too, and some lower ones, as where its prefactor is large. Its rate adds the waiting time over any of them that lengthens the wait by a quarter or more in some method. An untested one may still be the slowest. A rate is along that one way, and counts no time in any minimum but the start. A hop's end may fall further. A single hop may be undone, so these aren't the activation energies of diffusion. Climbing-image nudged elastic bands (NEBs) ran towards the likeliest neighbouring minima. A saddle was sought at each hump, and any that converged was relaxed down both sides, until saddles, or NEBs with no hump, joined the two ends, or a few rounds had run. The lowest hops found are given, with each sort of end in turn. Rates are from harmonic transition-state theory with quantum modes and no thermal expansion, times Skodje and Truhlar's tunnelling factor for a parabolic barrier. A prefactor is one saddle's rate divided by exp(−barrier/kT), so it includes the zero-point energy, which the barrier leaves out. Every method's rate has r²SCAN's prefactor, in which any other mode within 15 cm⁻¹ of zero counts as 15. The modes are the whole cell's, at the lower cutoff. Structures and charges are r²SCAN's. In, Ga and Zn count as bonded to O within 2.65, 2.35 and 2.5 Å, and to H within 2.45, 2.2 and 2.25. A bond to O is broken or made if it passes that by 0.15 Å on both sides. Coordinates are in Å from the O, the vacant site, the H or the middle of two H.", "film's_making": "The film is modelled by 7 cubic, periodic and stoichiometric cells of 156 atoms, with no surface and no hydrogen of their own. A learned potential cooled each from a melt, at 10 K/ps from 1,900 to 700 K, at no pressure. 1 more of this film's cells was dropped for beginning to crystallise. r²SCAN relaxed the cells to zero pressure, though a cube keeps a shear stress of about 1 GPa, and aged them: it put a vacancy (neutral, and +2) or a proton at each O, or a hydride beside each metal atom, relaxed, undid that and relaxed again, and kept any form that was over 0.04 eV lower with no O–O or metal–metal bond. A wider search can still find lower ones. A sputtered or ALD film isn't made so, and its structure may differ.", "known_errors": "At 34 sites r²SCAN's search was repeated with twice the effort and another seed. Of their 50 lowest barriers, 37 stayed within 0.05 eV. The rest moved by a median of 24%, and three several-fold, mostly as the defect began in another form. At the full cutoff and with opposite finite differences, 12 hops' r²SCAN prefactors moved by 0.08 of a decade (root mean square; 20%), but the harmonic approximation itself wasn't tested. Converged again in cells eight times as large, in r²SCAN at the lower cutoff, 61 barriers moved by 0.10 eV (root mean square; 12% of their mean), and most where the defect rearranges the film widely. Nine more had saddles whose filled level lay over r²SCAN's conduction edge or within 0.3 eV of it, and at least four of those ionised. Even with their electrons kept at the defect, the nine fell by 25% on average (17% in HSE06 at those structures), and two by over 75%. At the same structures, 31 r²SCAN barriers differed in VASP by 0.05 eV (root mean square; 6%). Against the RPA at the same structures, 36 barriers of defects with H were on average 12% lower in r²SCAN, and 7 to 8% in HSE06 and DD-PBE0, while HISS's scattered by 12%. For 24 of bare vacancies, the root mean square difference was 5% in HSE06 and DD-PBE0, 10% in r²SCAN and 14% in HISS.", "lab_check": "We found no measured barrier or rate that is known to be this defect's, so these values are unchecked. Models of films' anneals and transistors' drift that were built on like calculations have missed their tests against measurements.", "cell": {"atoms": "In24 Zn48 O84", "side_Å": 12.44, "film's_density_g/cm³": 6.17}, "site": "cell 7, site 108 (Zn4), an O that was chosen at random, apart from its cell's others", "charges": [{"charge": "+1", "start": {"vacant_O_site_in_the_perfect_film": {"its_metals_(and_how_many_O_each_has)": "Zn at 1.93 Å (4 O), Zn at 1.99 Å (4 O), Zn at 2.02 Å (4 O), Zn at 2.03 Å (4 O)", "Bader_charge_e": -1.27, "electron's_potential_energy_over_the_mean_at_O_eV": -0.32}, "hydrogen_is": "H on metal", "hydrogen": [{"nearest_O_Å": 2.869, "its_metals": "Zn at 1.67 Å (3 O), Zn at 1.83 Å (3 O)", "Bader_charge_e": -0.44}]}, "search": "49 relaxations at neighbouring places, 28 NEBs and 28 saddles", "hops": [{"hop": "from H on metal to a hydroxyl", "saddles_on_the_way": 2, "H_moves_Å": [2.5], "film's_change": {"furthest_move": "Zn by 1.08 Å", "move_over_0.5_Å": "3 Zn and 4 O", "bonds_broken": "2 Zn–O", "bonds_made": "4 Zn–O"}, "saddle": {"its_unstable_mode_moves_most": "H", "hydrogen": [{"nearest_O_Å": 1.464, "its_metals": "Zn at 1.81 Å (3 O), Zn at 1.91 Å (3 O), Zn at 2.24 Å (3 O)", "Bader_charge_e": -0.08}], "atoms_within_3.5_Å_of_the_moving_H_xyz": "H 0.00 0.00 0.00; O 0.83 1.17 0.29; Zn -0.25 -1.24 -1.30; Zn -1.57 -0.25 1.06; Zn 1.97 -0.15 1.04; In 1.14 1.77 -1.66; O -2.60 0.88 -0.12; O 0.59 -0.07 -2.80; O -1.01 2.17 -1.94; Zn -2.14 0.52 -2.17; O 1.57 0.22 2.88; O -1.52 0.98 2.77; O 3.06 0.39 -1.54", "imaginary_wavenumber_cm⁻¹": 1210}, "end": {"hydrogen_is": "a hydroxyl", "hydrogen": [{"nearest_O_Å": 0.968, "next_O_Å": 2.33, "between_those_O_Å": 2.93, "nearest_O's_metals": "In at 2.12 Å (6 O), Zn at 2.16 Å (3 O), Zn at 2.24 Å (5 O)", "Bader_charge_e": 0.57}], "trapped_electrons": {"of_the_highest_filled_level": "Zn with 3 O has 17% (and gains 0.52 e), Zn with 3 O has 13% (and gains 0.34 e), Zn with 3 O has 11% (and gains 0.30 e)", "closest_of_those_metals": "Zn–Zn at 2.69 Å, against 3.25 in the perfect film"}}, "end_over_the_start_eV": {"r²SCAN": -0.3, "HSE06": -0.33, "DD-PBE0": -0.32, "HISS": -0.07}, "barrier_eV": {"r²SCAN": 0.98, "HSE06": 1.09, "DD-PBE0": 1.11, "HISS": 1.42, "HSE06, relaxed": 1.09}, "barrier's_range_across_methods": {"eV": 0.44, "percent_of_their_mean": 39}, "repeats": [{"method": "Exact exchange with RPA correlation in our DFT code, on r²SCAN's orbitals, with a screening cutoff of 200 eV and at the same k-point and structures. The program warns of so coarse a mesh, but in one InGaZnO₄ cell a 2×2×2 one moved a level and two barriers by under 0.01 eV (about 1% of a barrier).", "barrier_eV": 1.25}], "zero-point_change_eV": -0.1, "rates": {"100 °C": {"prefactor_THz": 850.0, "log10_of_the_rate_per_second": {"r²SCAN": 1.7, "HSE06": 0.2, "DD-PBE0": 0.0, "HISS": -4.2, "HSE06, relaxed": 0.3}, "range_in_decades": 5.9, "H's_rate_over_D's": 3.2}, "250 °C": {"prefactor_THz": 290.0, "log10_of_the_rate_per_second": {"r²SCAN": 5.0, "HSE06": 3.9, "DD-PBE0": 3.8, "HISS": 0.8, "HSE06, relaxed": 4.0}, "range_in_decades": 4.2, "H's_rate_over_D's": 2.0}, "400 °C": {"prefactor_THz": 190.0, "log10_of_the_rate_per_second": {"r²SCAN": 7.0, "HSE06": 6.1, "DD-PBE0": 6.0, "HISS": 3.7, "HSE06, relaxed": 6.1}, "range_in_decades": 3.3, "H's_rate_over_D's": 1.7}}, "notes": ["At the end, relaxing in HSE06 led to another structure, with a move of 0.8 Å, so that has no value."]}, {"hop": "from H on metal to a hydroxyl", "saddles_on_the_way": 3, "H_moves_Å": [2.88], "film's_change": {"furthest_move": "Zn by 1.95 Å", "move_over_0.5_Å": "4 Zn, 5 O and 1 In", "bonds_broken": "1 In–O and 8 Zn–O", "bonds_made": "7 Zn–O"}, "saddle": {"its_unstable_mode_moves_most": "H", "hydrogen": [{"nearest_O_Å": 1.595, "its_metals": "Zn at 1.74 Å (3 O), Zn at 1.76 Å (3 O)", "Bader_charge_e": -0.12}], "atoms_within_3.5_Å_of_the_moving_H_xyz": "H 0.00 0.00 0.00; O -1.10 -1.13 -0.21; Zn 0.63 0.11 1.62; Zn 1.05 0.82 -1.15; Zn 1.64 -2.09 -0.23; O 1.82 -0.89 -1.74; O 0.98 -1.87 1.65; Zn -1.97 -0.41 -1.79; O -1.19 0.68 2.34; Zn -1.55 -1.42 1.81; O -0.58 0.70 -2.67; Zn -0.93 2.35 1.52; Zn -0.72 2.70 -1.97", "imaginary_wavenumber_cm⁻¹": 1047}, "end": {"hydrogen_is": "a hydroxyl", "hydrogen": [{"nearest_O_Å": 0.975, "next_O_Å": 1.98, "between_those_O_Å": 2.94, "nearest_O's_metals": "Zn at 2.00 Å (5 O), In at 2.18 Å (6 O), Zn at 2.29 Å (6 O)", "Bader_charge_e": 0.57}], "trapped_electrons": {"of_the_highest_filled_level": "Zn with 2 O has 14% (and gains 0.51 e), Zn with 3 O has 12% (and gains 0.46 e), Zn with 3 O has 7% (and gains 0.20 e)", "closest_of_those_metals": "Zn–Zn at 2.60 Å, against 3.48 in the perfect film"}}, "end_over_the_start_eV": {"r²SCAN": 0.09, "HSE06": 0.04, "DD-PBE0": 0.04, "HISS": 0.24, "HSE06, relaxed": 0.04}, "barrier_eV": {"r²SCAN": 1.83, "HSE06": 1.94, "DD-PBE0": 1.96, "HISS": 2.2, "HSE06, relaxed": 1.94}, "barrier's_range_across_methods": {"eV": 0.37, "percent_of_their_mean": 18}, "zero-point_change_eV": -0.07, "rates": {"100 °C": {"prefactor_THz": 410.0, "log10_of_the_rate_per_second": {"r²SCAN": -10.2, "HSE06": -11.6, "DD-PBE0": -11.8, "HISS": -15.1, "HSE06, relaxed": -11.6}, "range_in_decades": 4.9, "H's_rate_over_D's": 2.3}, "250 °C": {"prefactor_THz": 210.0, "log10_of_the_rate_per_second": {"r²SCAN": -3.3, "HSE06": -4.4, "DD-PBE0": -4.5, "HISS": -6.9, "HSE06, relaxed": -4.4}, "range_in_decades": 3.5, "H's_rate_over_D's": 1.7}, "400 °C": {"prefactor_THz": 170.0, "log10_of_the_rate_per_second": {"r²SCAN": 0.5, "HSE06": -0.3, "DD-PBE0": -0.4, "HISS": -2.2, "HSE06, relaxed": -0.3}, "range_in_decades": 2.7, "H's_rate_over_D's": 1.6}}}, {"hop": "H moves among the metals", "saddles_on_the_way": 1, "H_moves_Å": [3.78], "film's_change": {"furthest_move": "Zn by 0.65 Å", "move_over_0.5_Å": "2 Zn", "bonds_made": "1 Zn–O"}, "saddle": {"its_unstable_mode_moves_most": "H", "hydrogen": [{"nearest_O_Å": 2.415, "its_metals": "Zn at 1.93 Å (4 O)", "Bader_charge_e": -0.41}], "atoms_within_3.5_Å_of_the_moving_H_xyz": "H 0.00 0.00 0.00; Zn 0.96 1.67 -0.09; O 2.15 -0.37 -1.03; O -1.23 2.11 -0.16; Zn -1.94 -1.65 0.15; O -1.85 -0.70 1.90; O 1.44 -1.48 1.83; Zn 2.05 -1.86 0.12; Zn 1.69 0.42 2.34; In -1.58 1.54 1.95; Zn -0.36 -1.95 2.28; In 1.18 0.03 -2.81; O -2.65 -0.90 -1.41; O 2.68 1.31 0.97; In -2.49 1.28 -1.62; O -0.99 0.40 -3.07; O 1.46 2.19 -2.00; O 0.38 1.80 2.78", "imaginary_wavenumber_cm⁻¹": 453}, "end": {"hydrogen_is": "H on metal", "hydrogen": [{"nearest_O_Å": 2.435, "its_metals": "Zn at 1.79 Å (5 O), In at 2.01 Å (6 O), Zn at 2.02 Å (4 O)", "Bader_charge_e": -0.44}]}, "end_over_the_start_eV": {"r²SCAN": 2.5, "HSE06": 2.53, "DD-PBE0": 2.53, "HISS": 2.52, "HSE06, relaxed": 2.52}, "barrier_eV": {"r²SCAN": 2.92, "HSE06": 2.99, "DD-PBE0": 2.99, "HISS": 3.06, "HSE06, relaxed": 2.99}, "barrier's_range_across_methods": {"eV": 0.14, "percent_of_their_mean": 5}, "zero-point_change_eV": -0.03, "rates": {"100 °C": {"prefactor_THz": 30.0, "log10_of_the_rate_per_second": {"r²SCAN": -26.0, "HSE06": -26.9, "DD-PBE0": -27.0, "HISS": -27.9, "HSE06, relaxed": -26.9}, "range_in_decades": 1.9, "H's_rate_over_D's": 2.1}, "250 °C": {"prefactor_THz": 24.0, "log10_of_the_rate_per_second": {"r²SCAN": -14.8, "HSE06": -15.4, "DD-PBE0": -15.5, "HISS": -16.1, "HSE06, relaxed": -15.4}, "range_in_decades": 1.3, "H's_rate_over_D's": 1.7}, "400 °C": {"prefactor_THz": 22.0, "log10_of_the_rate_per_second": {"r²SCAN": -8.6, "HSE06": -9.1, "DD-PBE0": -9.1, "HISS": -9.6, "HSE06, relaxed": -9.0}, "range_in_decades": 1.0, "H's_rate_over_D's": 1.5}}}]}], "note_on_the_runs": "A run of rough relaxations has up to four, with the time of all and the steps of the longest.", "run_times": ["rough r²SCAN relaxations of a search, in our DFT code, 17 runs (156 atoms): 177 to 435 s each on 8 vCPUs (AMD EPYC).", "rough r²SCAN bands, with their saddles and descents, in our DFT code, 28 runs (156 atoms): 76 to 947 s each on 8 vCPUs (AMD EPYC).", "r²SCAN saddle search and single point, in our DFT code, 3 runs (156 atoms): 177 to 231 s each on 8 vCPUs (AMD EPYC).", "single points in HSE06, DD-PBE0, HISS, with the search for lower states, in our DFT code, 6 runs (156 atoms): 33 to 84 s each on one H200.", "HSE06 saddle search and single point, in our DFT code, 3 runs (156 atoms): 22 to 27 s each on one H200.", "r²SCAN relaxation and single point, in our DFT code, 3 runs (156 atoms): 157 to 211 s each on 8 vCPUs (AMD EPYC, Intel Xeon).", "HSE06 relaxation and single point, in our DFT code, 3 runs (156 atoms): 18 to 26 s each on one H200.", "the whole cell's rough r²SCAN force constants, by finite differences, in our DFT code, 4 runs (156 atoms): 131 to 145 s each on one H200.", "single point with r²SCAN, then the RPA, in our DFT code, 2 runs (156 atoms): 69 to 71 s each on one H200."]}